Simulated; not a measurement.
{"film": "amorphous In–Ga–Zn oxide (In:Ga:Zn = 1:2:1)", "defect": "one added F", "series": "Added F atoms in amorphous In–Ga–Zn oxide (In:Ga:Zn = 1:2:1), from site to site", "method": "Plane-wave PAW DFT in our DFT code, at the one k-point (¼, ¼, ¼) and at the film's own fixed lattice. r²SCAN found the structures, with the middle of a smooth cutoff at 330 eV in the searches and then at 540 eV. HSE06, DD-PBE0 and HISS are single points at those structures, at 510 eV. DD-PBE0 has 1/ε∞ = 0.287 of exact exchange, by the film's calculated ε∞, and HISS is a double range-separated hybrid. An even number of electrons was relaxed without spin, and then tested for a lower magnetic state in r²SCAN, but not in the hybrids. \"HSE06, relaxed\" is no single point, but has each structure converged again in HSE06. At each charge DFT relaxed starting structures about the site. Where a first round of those gave a form of the wanted sort, with an even number of electrons, a learned potential proposed more. The lowest form of that sort was taken, which needn't be the lowest in the cell. Where hops were searched, it then settled, step by step, into any lower minimum that it reaches with its charge kept, either over less than 0.2 eV or, if that minimum is no hop away, by a way no higher than its lowest hop. The film wasn't annealed about it. Only the ion F⁻ was searched, between the film's atoms or in the place of an O that it pushes out. The first starts lay within about 3.5 Å of the chosen O, and were followed wherever they relaxed to. A hop moves the defect by over 1.5 Å, or changes which anions are bonded to each other. It keeps its charge all the way, and in r²SCAN has a barrier back of at least 0.15 eV. Ways on which the charge leaves for a band weren't aimed at, and don't count. A move of under 2.5 Å counts only if the ion both loses a metal and gains one. Changing places with an O was hardly searched. A hop may only cross the void that it's in, and leaving that can take several times as much, so the lowest doesn't show how mobile it is. A hop's barrier is r²SCAN's highest saddle over the start, with no zero-point energy or correction for images. Where it has several, those within 0.1 eV of that one were tested too, and some lower ones, as where its prefactor is large. Its rate adds the waiting time over any of them that lengthens the wait by a quarter or more in some method. An untested one may still be the slowest. A rate is along that one way, and counts no time in any minimum but the start. A hop's end may fall further. A single hop may be undone, so these aren't the activation energies of diffusion. Climbing-image nudged elastic bands (NEBs) ran towards the likeliest neighbouring minima. A saddle was sought at each hump, and any that converged was relaxed down both sides, until saddles, or NEBs with no hump, joined the two ends, or a few rounds had run. The lowest hops found are given, with each sort of end in turn. Rates are from harmonic transition-state theory with quantum modes and no thermal expansion, times Skodje and Truhlar's tunnelling factor for a parabolic barrier. A prefactor is one saddle's rate divided by exp(−barrier/kT), so it includes the zero-point energy, which the barrier leaves out. Every method's rate has r²SCAN's prefactor, in which any other mode within 15 cm⁻¹ of zero counts as 15. The modes are the whole cell's, at the lower cutoff. Structures and charges are r²SCAN's. A way that was still unjoined after a few rounds of NEBs was dropped, unless those put it under every joined hop, in which case more were run. In, Ga and Zn count as bonded to O, F or N within 2.65, 2.35 and 2.5 Å, and to Cl within 0.35 more. Two anions are bonded within 2.1 Å, or 2.3 with Cl. A metal's count of O leaves out an added O₂. Its bond to O is broken or made if it passes that length by 0.15 Å on both sides.", "film's_making": "The film is modelled by 8 cubic, periodic and stoichiometric cells of 171 atoms, with no surface and no hydrogen of their own. A learned potential cooled each from a melt, at 10 K/ps from 1,900 to 700 K, at no pressure. r²SCAN relaxed the cells to zero pressure, though a cube keeps a shear stress of about 1 GPa, and aged them: it put a vacancy (neutral, and +2) or a proton at each O, or a hydride beside each metal atom, relaxed, undid that and relaxed again, and kept any form that was over 0.04 eV lower with no O–O or metal–metal bond. A wider search can still find lower ones. A sputtered or ALD film isn't made so, and its structure may differ.", "known_errors": "At 14 sites of seven such defects in two compositions, r²SCAN's search was repeated with about twice the starts and paths. Two, of F and Cl in an O's place, found lower starts and hadn't ended. Of the others' 14 lowest barriers, eight stayed within 0.05 eV, and six fell, by 3 to 23%, so a lower hop is often missed. Converged again in cells four times as large, in r²SCAN at the lower cutoff, 13 barriers moved by 0.06 eV (root mean square; 4% of their mean), and one of them by about 20%. Another, which moves 26 atoms, didn't converge there. At the same structures, 94 r²SCAN barriers, none of them O₂'s, differed in VASP by 0.05 eV (root mean square; 4% of their mean), and the oxide ion's by 9%. Against the RPA at the same structures, 131 barriers of F, Cl, N₂ and the oxide ion differed by 8% in r²SCAN, 4% in HSE06, 5% in DD-PBE0 and 14% in HISS (root mean squares, over their mean of 1.3 eV). These defects' prefactors weren't tested, and nor was the harmonic approximation.", "lab_check": "We know of no measured barrier or rate that is surely this defect's, so these values are unchecked.", "cell": {"atoms": "In18 Ga36 Zn18 O99", "side_Å": 12.88, "film's_density_g/cm³": 5.66}, "site": "cell 2, site 98, an O that was chosen at random, apart from its cell's others", "charges": [{"charge": "−1", "start": {"it_is": "a fluoride ion", "its_anions": [{"atom": "F", "its_metals_(and_how_many_O_each_has)": "In at 2.12 Å (5 O), Zn at 2.14 Å (3 O), Zn at 2.31 Å (4 O)", "Bader_charge_e": -0.8}]}, "search": "21 relaxations at neighbouring places, 31 NEBs and 25 saddles, some of which may be the same", "hops": [{"hop": "F moves to another place", "its_move_Å": 4.43, "its_metals": {"kept": "Zn", "lost": "InZn", "gained": "Ga"}, "saddles_on_the_way": 1, "film's_change": {"furthest_move": "F by 4.43 Å", "move_over_0.5_Å": "1 F, 2 Zn and 1 O", "bonds_broken": "1 Ga–O and 1 Zn–O", "bonds_made": "1 Ga–O and 2 Zn–O"}, "saddle": {"its_unstable_mode_moves_most": "F", "its_anions": [{"atom": "F", "its_metals_(and_how_many_O_each_has)": "Ga at 2.11 Å (4 O), Zn at 2.17 Å (4 O), Ga at 2.21 Å (4 O)", "Bader_charge_e": -0.82}], "atoms_within_3.5_Å_of_the_moving_F_xyz": "F 0.00 0.00 0.00; Ga -0.29 0.95 -1.87; Zn 0.97 0.06 1.94; Ga 1.49 -1.37 -0.90; O -1.56 1.69 -0.69; O 2.32 -0.49 0.53; O -0.03 -2.45 -0.67; O 1.20 -0.17 -2.29; Ga -0.94 2.30 1.08; O -2.10 0.78 1.67; Ga -2.81 0.50 0.01; O 0.57 1.90 2.11; Zn -1.58 -1.82 -1.75; O -1.39 -0.18 -2.88; O -3.07 -1.22 -0.59", "imaginary_wavenumber_cm⁻¹": 44}, "end": {"it_is": "a fluoride ion", "its_anions": [{"atom": "F", "its_metals_(and_how_many_O_each_has)": "Ga at 1.96 Å (4 O), Zn at 2.15 Å (4 O)", "Bader_charge_e": -0.81}]}, "end_over_the_start_eV": {"r²SCAN": 0.03, "HSE06": 0.08, "DD-PBE0": 0.12, "HISS": 0.25, "HSE06, relaxed": 0.07}, "barrier_eV": {"r²SCAN": 1.37, "HSE06": 1.4, "DD-PBE0": 1.44, "HISS": 1.57, "HSE06, relaxed": 1.36}, "barrier's_range_across_methods": {"eV": 0.21, "percent_of_their_mean": 15}, "zero-point_change_eV": -0.03, "rates": {"100 °C": {"prefactor_THz": 27.0, "log10_of_the_rate_per_second": {"r²SCAN": -5.0, "HSE06": -5.5, "DD-PBE0": -6.0, "HISS": -7.8, "HSE06, relaxed": -4.9}, "range_in_decades": 2.9}, "250 °C": {"prefactor_THz": 23.0, "log10_of_the_rate_per_second": {"r²SCAN": 0.2, "HSE06": -0.1, "DD-PBE0": -0.5, "HISS": -1.7, "HSE06, relaxed": 0.3}, "range_in_decades": 2.0}, "400 °C": {"prefactor_THz": 22.0, "log10_of_the_rate_per_second": {"r²SCAN": 3.1, "HSE06": 2.9, "DD-PBE0": 2.6, "HISS": 1.6, "HSE06, relaxed": 3.2}, "range_in_decades": 1.6}}}, {"hop": "F moves to another place", "its_move_Å": 1.84, "its_metals": {"kept": "none", "lost": "InZn2", "gained": "Ga2"}, "saddles_on_the_way": 2, "film's_change": {"furthest_move": "F by 1.84 Å", "move_over_0.5_Å": "1 F, 2 O and 1 Zn", "bonds_broken": "1 Ga–O and 1 Zn–O", "bonds_made": "1 In–O, 3 Ga–O and 2 Zn–O"}, "saddle": {"its_unstable_mode_moves_most": "F", "its_anions": [{"atom": "F", "its_metals_(and_how_many_O_each_has)": "Ga at 1.95 Å (4 O)", "Bader_charge_e": -0.82}], "atoms_within_3.5_Å_of_the_moving_F_xyz": "F 0.00 0.00 0.00; Ga -0.85 -0.45 -1.70; Ga -1.70 1.05 1.46; Zn 0.08 -1.28 2.28; O -0.30 0.54 2.56; O -2.39 -0.89 -0.87; O 0.51 -1.69 -2.04; O -0.86 2.50 0.55; O -0.83 1.27 -2.31; O 0.98 -2.40 1.01; Zn 1.05 2.76 0.52; In 3.02 0.13 0.18; Ga 0.58 -2.93 -0.69; O 2.46 1.06 -1.74; O -2.83 -0.49 1.84", "imaginary_wavenumber_cm⁻¹": 112}, "end": {"it_is": "a fluoride ion", "its_anions": [{"atom": "F", "its_metals_(and_how_many_O_each_has)": "Ga at 1.98 Å (5 O), Ga at 1.98 Å (4 O)", "Bader_charge_e": -0.8}]}, "end_over_the_start_eV": {"r²SCAN": 1.16, "HSE06": 1.18, "DD-PBE0": 1.19, "HISS": 1.27, "HSE06, relaxed": 1.15}, "barrier_eV": {"r²SCAN": 1.44, "HSE06": 1.53, "DD-PBE0": 1.57, "HISS": 1.71, "HSE06, relaxed": 1.52}, "barrier's_range_across_methods": {"eV": 0.27, "percent_of_their_mean": 17}, "zero-point_change_eV": -0.06, "rates": {"100 °C": {"prefactor_THz": 310.0, "log10_of_the_rate_per_second": {"r²SCAN": -5.0, "HSE06": -6.1, "DD-PBE0": -6.7, "HISS": -8.7, "HSE06, relaxed": -6.0}, "range_in_decades": 3.7}, "250 °C": {"prefactor_THz": 260.0, "log10_of_the_rate_per_second": {"r²SCAN": 0.5, "HSE06": -0.3, "DD-PBE0": -0.7, "HISS": -2.1, "HSE06, relaxed": -0.2}, "range_in_decades": 2.6}, "400 °C": {"prefactor_THz": 250.0, "log10_of_the_rate_per_second": {"r²SCAN": 3.6, "HSE06": 3.0, "DD-PBE0": 2.6, "HISS": 1.6, "HSE06, relaxed": 3.0}, "range_in_decades": 2.0}}}], "barriers_of_the_other_hops_that_were_found,_in_r²SCAN_at_the_lower_cutoff_eV": [1.71, 1.75, 1.86, 2.04, 2.67]}], "note_on_the_runs": "A run of rough relaxations has up to four, with the time of all and the steps of the longest.", "run_times": ["rough r²SCAN relaxations of a search, in our DFT code, 6 runs (172 atoms): 304 to 1,031 s each on 4 vCPUs (AMD EPYC, AMD EPYC 9755).", "rough r²SCAN bands, with their saddles and descents, in our DFT code, 31 runs (172 atoms): 222 to 7,309 s each on 4 vCPUs (AMD EPYC, AMD EPYC 9755, Intel Xeon).", "r²SCAN saddle search and single point, in our DFT code, 2 runs (172 atoms): 354 to 511 s each on 8 vCPUs (AMD EPYC 9755).", "single points in HSE06, DD-PBE0, HISS, with the search for lower states, in our DFT code, 4 runs (172 atoms): 39 to 61 s each on one H100.", "HSE06 saddle search and single point, in our DFT code, 2 runs (172 atoms): 36 to 90 s each on one H100.", "r²SCAN relaxation and single point, in our DFT code, 2 runs (172 atoms): 207 to 238 s each on 8 vCPUs (AMD EPYC, AMD EPYC 9755).", "HSE06 relaxation and single point, in our DFT code, 2 runs (172 atoms): 25 to 26 s each on one H100.", "the whole cell's rough r²SCAN force constants, by finite differences, in our DFT code, 3 runs (172 atoms): 211 to 230 s each on one H100."]}